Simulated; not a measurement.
{"formula": "Pt2VSe3", "space_group": "P2_1/m", "property": "altermagnetism and spin splitting", "method": {"name": "r²SCAN+rVV10", "program": "dft", "known_error": "Its classing of a given order agreed with a second analysis for all 137 antiferromagnets in our tests, so it is as sure as the calculated order and structure."}, "notes": ["The values leave out spin–orbit coupling.", "The remaining notes are on the crystal's structure and ground state.", "Without a U, r²SCAN+rVV10 can turn an insulating sulfide or selenide with moments into a metal, as r²SCAN did GaV₄S₈ in our tests, though most such metals had no gap in HSE06 either.", "r²SCAN+rVV10 can give a metal moments that are too large, or that the real one lacks, and can choose the wrong order."], "caution": "The crystal's structure or ground state is in some doubt; see the notes after the results.", "structure": {"cell": {"a": 7.205, "b": 3.577, "c": 10.526, "beta": 112.66}, "sites": [["Pt", "2e", 0.0767, 0.25, 0.4389], ["Pt", "2e", 0.5032, 0.25, 0.0948], ["V", "2e", 0.2641, 0.25, 0.705], ["Se", "2e", 0.6302, 0.25, 0.8089], ["Se", "2e", 0.674, 0.25, 0.4752], ["Se", "2e", 0.8788, 0.25, 0.1829]], "relaxed_in": "r²SCAN+rVV10", "starting_structure": "a guess, made by putting other elements into a known structure and scaling its cell"}, "values": {"is_altermagnet": false, "largest_spin_moment_within_a_sphere_μB": 0.9}, "ground_state": {"method": "r²SCAN+rVV10", "program": "dft", "energy_above_hull_meV_per_atom": 258, "magnetic_order": "antiferromagnetic"}, "notes_on_the_results": {"notes": ["In the calculated order, spins are parallel out to 3.58 Å, and opposed in all of the V–V pairs at 4.86 Å and in all at 6.09 Å. The real crystal's pattern can be another.", "It isn't an altermagnet, since a translation takes one spin's atoms to the other's, which makes the two spins' bands the same at every k-point. None of the orders that were searched is one.", "The remaining notes are on the crystal's structure and ground state.", "The crystal's relaxation moved far from the starting structure."]}}